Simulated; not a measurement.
{"formula": "AgBS2", "space_group": "R3c", "property": "Bader charges", "method": {"name": "r²SCAN, with Bader's analysis of the density", "program": "our DFT code", "known_error": "In our tests on over 100 crystals, our DFT code's and VASP's mean charges of an element differed by 0.01 e in the median, and by about 0.3 e at most, in perchlorates, where our DFT code's match a calculation with all the electrons."}, "notes": ["Sites are numbered by element in the order of the structure's list, and are given only where an element's atoms differ by 0.05 e or more.", "A Bader charge is not an oxidation state: in a salt it's usually smaller, and in an alloy it also counts how the atoms share the space.", "Our own script averages the atoms' charges, and gives any maximum of the density on a bond between two like atoms of a non-metal or metalloid to those atoms.", "The remaining notes are on the crystal's structure and ground state.", "r²SCAN puts Cu's and Ag's filled d levels too high, so such a compound's gap is typically 0.6 to 1.1 eV too narrow, and can close."], "caution": "The crystal's structure or ground state is in some doubt; see the notes after the results.", "structure": {"cell": {"a": 15.517, "c": 7.322}, "sites": [["Ag", "18b", 0.0131, 0.4686, 0], ["B", "18b", 0.021, 0.1208, 0.6265], ["S", "18b", 0.0429, 0.2461, 0.6417], ["S", "18b", 0.131, 0.0229, 0.1217]], "relaxed_in": "r²SCAN", "starting_structure": "a guess, made by putting other elements into another crystal's structure, and relaxing or resizing it with learned potentials"}, "values": {"mean_charges_e": {"Ag": 0.46, "B": 1.78, "S": -1.12}, "charges_of_unlike_sites_e": {"S1": -1.0, "S2": -1.24}, "mean_basin_volumes_Å3": {"Ag": 24.7, "B": 4.2, "S": 28.0}}, "ground_state": {"method": "r²SCAN", "program": "our DFT code", "energy_above_hull_meV_per_atom": 0, "magnetic_order": "none"}, "notes_on_the_results": {"notes": ["The remaining notes are on the crystal's structure and ground state.", "Only estimates put some other structures of this formula higher, so one may still be lower. They rest partly on stored DFT results in our DFT code's r²SCAN+rVV10, shifted by a fit to the scale of our DFT code's r²SCAN, and partly on a structure that a learned potential relaxed, and DFT didn't."]}, "run_times": {"this_property": ["Our DFT code, r²SCAN single point with Bader charges (24 atoms, 80 k-points): 41 s on 4 vCPUs (AMD EPYC)."]}}